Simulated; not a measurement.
{"property": "how strain changes a point defect's energies", "host": "silicon", "formula": "Si", "defect": "C on a site of Si paired with an interstitial Co", "symbol": "C_Si–Co_i", "method": "Plane-wave PAW DFT, in a supercell of 256 sites with one k-point away from Γ, Gaussian smearing of 0.01 eV and no symmetry, at 0 K and without vibrations, dispersion or spin–orbit coupling. Each charge starts from its own lowest site, structure and spin, which a search of many sites, rebonded shapes and random moves had found in r²SCAN and HSE06, without strain and with an older build. HSE06 relaxed the atoms to 0.005 eV/Å without strain, and to 0.01 at each strain of the series. DD-r²SCAN and r²SCAN each moved the atoms again, without strain. Each method has its own lattice and elastic constants, and its cutoff's middle is 390 eV in HSE06, 570 eV in DD-r²SCAN and 570 eV in r²SCAN. DD-r²SCAN is a dielectric-dependent global hybrid on r²SCAN, whose 8.5% of exact exchange is the inverse of r²SCAN's optical permittivity. G₀W₀ gives only the slope of the host's gap, on r²SCAN's orbitals and lattice and among 6×6×6 k-points, and warned that its gap or screening isn't converged. Each relaxed cell was searched for lower electronic states, with an open shell's net spin held. A strained one starts from the unstrained structure and magnetic order, so another form may come lower under strain. Dipoles come from the stress less the perfect supercell's, averaged over the defect's own symmetry. Charged formation energies have Kumagai and Oba's correction, with r²SCAN's static permittivity and its slope in the strain. Their dipoles take the band edge's own slope, in place of the program's estimated offset.", "known_error": "Against measurements, and as a share of their mean size, HSE06 missed the volumes of 12 dopants in Si, Ge, GaAs and diamond by 20% on average, the pressure shifts of 16 levels in Si, Ge, GaAs and InP by 19%, and the traceless dipoles of 6 defects in Si and diamond by 26%, with every clear sign right. Most of those levels' shifts are largely the band's own. No other host was checked, and so no oxide or nitride.", "definitions": "Strain and stress are positive in tension. The conventional cell's a lies along x and its b in the plane of x and y, and tensors are listed as xx, yy, zz, yz, xz and xy. The elastic dipole is minus the formation energy's slope in the strain, with the atoms' chemical potentials fixed. The relaxation volume is that energy's slope in the pressure, where 1 Å³ is 6.24 meV/GPa. It's the crystal's change of volume at a fixed number of sites. An atom's listed neighbours are only its nearest, and may leave out bonds that are over about a tenth longer. A charged defect's values depend on where its electrons go, and have the Fermi level tied to the valence band's top unless they name the conduction band. Where a strain splits either edge, dipoles and slopes take its mean, while the series takes the highest valence state and the lowest conduction one. Under biaxial strain the crystal is a film on the named plane with a free face, and under uniaxial stress a bar along the named direction with free sides, both by linear elasticity. Slopes are for the printed orientation under each equivalent plane or direction. The series takes at each sign the one that lowers the energy most, as if the defect could turn. Each charge is oriented and turned by itself, so the difference of two charges' printed slopes needn't be a level's.", "notes": ["At the charge +1: In the search this pair lay above its separated parts at every Fermi level, so it isn't bound, and would last only while they can't move."], "host_crystal": {"space_group": "Fd-3m", "a_b_c_Å": {"HSE06": [5.439, 5.439, 5.439], "DD-r²SCAN": [5.438, 5.438, 5.438], "r²SCAN": [5.444, 5.444, 5.444]}, "volume_per_atom_Å3": {"HSE06": 20.11, "DD-r²SCAN": 20.1, "r²SCAN": 20.17}, "bulk_modulus_GPa": {"HSE06": 98, "DD-r²SCAN": 99, "r²SCAN": 97}, "elastic_constants_in_HSE06_GPa": {"C11": 169, "C12": 63, "C44": 81}, "band_gap_eV": {"HSE06": 1.14, "DD-r²SCAN": 1.13, "r²SCAN": 0.77}, "gap_under_pressure_meV_per_GPa": {"HSE06": -17.8, "DD-r²SCAN": -17.0, "r²SCAN": -17.7, "G₀W₀": -15.4}, "dipole_to_add_per_unit_charge_for_the_conduction_band_in_HSE06_eV": [-1.7, -1.7, -1.7, 0.0, 0.0, 0.0]}, "states": [{"charge": 1, "net_spin_μB": 2, "structure_in_HSE06": {"point_group_within_0.04_Å": "mm2", "in_words": "One C has 4 Si at 2.01 to 2.03 Å, and lies on a site of Si, which in the perfect crystal has 4 neighbours at a mean 2.35 Å. One Co lies between the sites, with 4 Si at 2.39 to 2.40 Å, 5 Si at 2.67 Å and 1 C at 2.82 Å. The host's other largest moves are Si by 0.36 Å, Si by 0.36 Å, Si by 0.33 Å and Si by 0.33 Å. The largest moments, in μB, are 1.74 on Co.", "nearest_atoms_Å": ["C 0.00 -1.41 0.00", "Co 0.00 1.41 0.00", "Si -1.17 -2.56 -1.17", "Si 1.17 -2.56 1.17", "Si 1.20 -0.29 -1.20", "Si -1.20 -0.29 1.20", "Si -1.41 2.74 -1.41", "Si 1.41 2.74 1.41", "Si 2.67 1.27 0.01", "Si -2.67 1.27 -0.01", "Si 0.00 4.08 0.00", "Si 0.01 1.27 2.67", "Si -0.01 1.27 -2.67"]}, "Bader_charges_and_volumes_in_HSE06": "C -2.44 e and 19.0 Å³; Co +0.23 e and 12.5 Å³", "elastic_dipole_eV": {"HSE06": [-12.1, -11.4, -12.1, 0.0, 0.1, 0.0], "DD-r²SCAN": [-12.5, -11.5, -12.5, 0.0, 0.1, 0.0], "r²SCAN": [-13.1, -11.5, -13.1, 0.0, 0.2, 0.0]}, "relaxation_volume_Å3": {"HSE06": -19.4, "DD-r²SCAN": -19.8, "r²SCAN": -20.8}, "relaxation_volume_with_the_Fermi_level_at_the_conduction_band_Å3": {"HSE06": -22.2, "DD-r²SCAN": -22.5, "r²SCAN": -23.6}, "slopes_of_the_formation_energy": {"meV_per_%_of_biaxial_strain": {"(0 0 1), (1 0 0)": {"HSE06": 145, "DD-r²SCAN": 149, "r²SCAN": 150}, "(0 1 0)": {"HSE06": 157, "DD-r²SCAN": 166, "r²SCAN": 177}}, "meV_per_%_of_strain_under_uniaxial_stress": {"[1 1 0], [1 -1 0], [0 1 1], [0 1 -1]": {"HSE06": 68, "DD-r²SCAN": 70, "r²SCAN": 70}, "[1 0 -1]": {"HSE06": 74, "DD-r²SCAN": 78, "r²SCAN": 85}, "[1 0 1]": {"HSE06": 73, "DD-r²SCAN": 77, "r²SCAN": 81}}}}, {"charge": 0, "net_spin_μB": 1, "structure_in_HSE06": {"point_group_within_0.04_Å": "mm2", "in_words": "One Co lies between the sites, with 9 Si at 2.34 to 2.65 Å. One C has 4 Si at 1.97 to 1.99 Å, and lies 0.17 Å from a site of Si, which in the perfect crystal has 4 neighbours at a mean 2.35 Å. The host's other largest moves are Si by 0.48 Å and Si by 0.48 Å. The largest moments, in μB, are 1.09 on Co.", "nearest_atoms_Å": ["C 0.00 0.00 1.56", "Co 0.00 0.00 -1.56", "Si -1.17 -1.17 2.64", "Si 1.17 1.17 2.64", "Si -1.07 1.07 0.27", "Si 1.07 -1.07 0.27", "Si -1.42 -1.42 -2.76", "Si 1.42 1.42 -2.76", "Si 0.00 0.00 -4.06", "Si -2.63 -0.03 -1.28", "Si -0.03 -2.63 -1.28", "Si 2.63 0.03 -1.28", "Si 0.03 2.63 -1.28"]}, "Bader_charges_and_volumes_in_HSE06": "Co -0.13 e and 12.9 Å³; C -2.55 e and 19.0 Å³", "elastic_dipole_eV": {"HSE06": [-16.5, -16.5, -10.8, 0.0, 0.0, 1.9], "DD-r²SCAN": [-16.9, -16.9, -10.5, 0.0, 0.0, 1.8], "r²SCAN": [-17.0, -17.0, -10.2, 0.0, 0.0, 1.7]}, "relaxation_volume_Å3": {"HSE06": -23.9, "DD-r²SCAN": -23.9, "r²SCAN": -24.4}, "slopes_of_the_formation_energy": {"meV_per_%_of_biaxial_strain": {"(0 0 1)": {"HSE06": 250, "DD-r²SCAN": 262, "r²SCAN": 266}, "(0 1 0), (1 0 0)": {"HSE06": 151, "DD-r²SCAN": 150, "r²SCAN": 147}}, "meV_per_%_of_strain_under_uniaxial_stress": {"[1 1 0]": {"HSE06": 97, "DD-r²SCAN": 103, "r²SCAN": 106}, "[1 -1 0]": {"HSE06": 137, "DD-r²SCAN": 142, "r²SCAN": 143}, "[1 0 -1], [0 1 1], [1 0 1], [0 1 -1]": {"HSE06": 71, "DD-r²SCAN": 70, "r²SCAN": 69}}}}], "levels": [{"transition": "(+1/0)", "notes": ["In r²SCAN it lies outside the gap."], "above_the_valence_band_eV": {"HSE06": 0.53, "DD-r²SCAN": 0.35, "r²SCAN": -0.02}, "growth_of_its_distance_from_the_valence_band_meV_per_GPa": {"HSE06": -28, "DD-r²SCAN": -26, "r²SCAN": -23}, "growth_of_its_distance_from_the_conduction_band_meV_per_GPa": {"HSE06": 11, "DD-r²SCAN": 9, "r²SCAN": 5}}], "agreement_of_the_methods": "Each of the defect's volumes and slopes has 3 methods. Of the 15 that aren't close to zero, they agree on every sign, and their range is a median 6% of the largest size. They agree on the order of the charges' volumes.", "series_in_HSE06": {"hydrostatic_pressure": {"volume_change_%": [-1.5, 0.0, 1.5], "pressure_GPa": [1.52, 0.0, -1.42], "band_gap_eV": [1.109, 1.136, 1.162], "charge_+1": {"change_in_formation_energy_meV": [-180, 0, 174], "the_same_at_the_conduction_band_meV": [-207, 0, 200], "mean_distance_from_C_to_its_4_nearest_Si_Å": [2.008, 2.02, 2.031], "mean_distance_from_Co_to_its_9_nearest_Si_Å": [2.537, 2.55, 2.562]}, "charge_0": {"change_in_formation_energy_meV": [-223, 0, 216], "mean_distance_from_Co_to_its_5_nearest_Si_Å": [2.375, 2.384, 2.393], "mean_distance_from_C_to_its_4_nearest_Si_Å": [1.97, 1.98, 1.991]}, "(+1/0)_above_the_valence_band_eV": [0.49, 0.533, 0.574]}, "biaxial_strain_on_(0 0 1)_unless_another_is_named": {"strain_%": [-2.0, -1.0, 0.0, 1.0, 2.0], "stress_GPa": [-3.92, -1.9, 0.0, 1.8, 3.49], "volume_change_per_unit_strain": 1.26, "band_gap_eV": [0.89, 1.015, 1.136, 0.965, 0.799], "rise_of_the_valence_top_beyond_its_mean_slope_meV": [97, 46, 0, 86, 169], "what_spin–orbit_coupling_would_add_to_that_rise_meV": [0, 0, 0, -14, -16], "charge_+1": {"plane": ["(0 1 0)", "(0 1 0)", null, "(0 0 1)", "(0 0 1)"], "change_in_formation_energy_meV": [-233, -115, 0, 227, 447], "the_same_at_the_conduction_band_meV": [-479, -236, 0, 56, 110], "mean_distance_from_C_to_its_4_nearest_Si_Å": [1.996, 2.008, 2.02, 2.028, 2.036], "mean_distance_from_Co_to_its_9_nearest_Si_Å": [2.522, 2.536, 2.55, 2.558, 2.567]}, "charge_0": {"plane": ["(0 0 1)", "(0 0 1)", null, "(0 1 0)", "(0 1 0)"], "change_in_formation_energy_meV": [-519, -255, 0, 148, 291], "mean_distance_from_Co_to_its_5_nearest_Si_Å": [2.384, 2.384, 2.384, 2.396, 2.407], "mean_distance_from_C_to_its_4_nearest_Si_Å": [1.961, 1.971, 1.98, 1.988, 1.997]}, "(+1/0)_above_the_valence_band_eV": [0.247, 0.393, 0.533, 0.454, 0.377]}, "uniaxial_stress_along_[1 1 0]_unless_another_is_named": {"strain_%": [-1.0, 0.0, 1.0], "stress_GPa": [-1.76, 0.0, 1.7], "volume_change_per_unit_strain": 0.59, "band_gap_eV": [1.027, 1.136, 1.048], "rise_of_the_valence_top_beyond_its_mean_slope_meV": [74, 0, 40], "what_spin–orbit_coupling_would_add_to_that_rise_meV": [-13, 0, -5], "charge_+1": {"direction": ["[1 0 -1]", null, "[1 1 0]"], "change_in_formation_energy_meV": [-2, 0, 106], "the_same_at_the_conduction_band_meV": [-111, 0, 18], "mean_distance_from_C_to_its_4_nearest_Si_Å": [2.013, 2.02, 2.024], "mean_distance_from_Co_to_its_9_nearest_Si_Å": [2.543, 2.55, 2.554]}, "charge_0": {"direction": ["[1 -1 0]", null, "[1 0 -1]"], "change_in_formation_energy_meV": [-138, 0, 68], "mean_distance_from_Co_to_its_5_nearest_Si_Å": [2.385, 2.384, 2.39], "mean_distance_from_C_to_its_4_nearest_Si_Å": [1.976, 1.98, 1.984]}, "(+1/0)_above_the_valence_band_eV": [0.396, 0.533, 0.495]}}, "run_times": ["HSE06 relaxation and search for lower states of the perfect supercell, in the DFT code (256 atoms): 30 s on one H200.", "HSE06 relaxation and search for lower states, in the DFT code, 2 runs (257 atoms): 4,757 to 5,135 s each on 16 vCPUs (Intel Xeon).", "HSE06 relaxations and searches for lower states under strain of the perfect supercell, in the DFT code, 3 runs (256 atoms): 59 to 105 s each on one H100.", "HSE06 relaxations and searches for lower states under strain of the perfect supercell, in the DFT code, 3 runs (256 atoms): 56 to 65 s each on one H200.", "HSE06 relaxations and searches for lower states under strain, in the DFT code, 2 runs (257 atoms): 14,576 to 15,155 s each on 16 vCPUs (AMD EPYC).", "DD-r²SCAN relaxation and search for lower states of the perfect supercell, in the DFT code (256 atoms): 62 s on one H200.", "DD-r²SCAN relaxation and search for lower states, in the DFT code, 2 runs (257 atoms): 83 to 88 s each on one H100.", "r²SCAN relaxation and search for lower states of the perfect supercell, in the DFT code (256 atoms): 229 s on 16 vCPUs (AMD EPYC).", "r²SCAN relaxation and search for lower states, in the DFT code, 2 runs (257 atoms): 634 to 655 s each on 16 vCPUs (AMD EPYC 9755)."]}